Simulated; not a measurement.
{"material": "Cmcm TiSi₂(010) on I4/mmm Sr₄As₂O(001)", "family": "metals on semiconductors and insulators", "design": {"substrate": "Sr4As2O", "film": "TiSi2 Cmcm", "fit": 1}, "method": "One abrupt interface between two stoichiometric slabs in vacuum, at 0 K, with the film strained to the substrate. Indices are on the axes of each space group's standard setting. Each crystal was relaxed beforehand in r²SCAN+rVV10 in VASP. The learned potential PET-MAD ranked its faces and endings, and with D3 chose the arrangement, and but for magnetic metals and some other magnets set the film's thinning and inner displacements and each slab's far face, which DFT holds as they are. r²SCAN+rVV10 in our DFT code (PAW, 480 eV, dipole correction) relaxed up to 6 Å on each side of the interface, and the same atoms of each slab alone, for up to three pairs of endings. The values are those of the pair with the highest work of separation less the cost of its two cuts, which is the potential's less what the bare slabs gain in DFT. Band edges are those of the unstrained bulk crystals in HSE06, plus any spin–orbit shift from r²SCAN in VASP, lined up by the atoms' potentials in each slab's middle, and followed to the interface along any field there.", "check_against_measurements": {"summary": "The barriers were compared with published measurements on 249 pairs, whatever face was measured and with a pair's two barriers related by its measured gap, and were 0.45 eV off for electrons and 0.53 for holes (root mean square), with the largest misses on wide gaps. Their differences between two substrates under one metal beat predicting none, though for electrons only narrowly without the gaps of over 5 eV, but those between two metals on one substrate didn't: they were 0.44 eV off against 0.38, though 70% of those measured at 0.2 eV or more had the right sign. The works were compared with those of 62 pairs, mostly from liquid drops on ceramics or glass and then raised by 28% (the median by which the solid metals' calculated surface energies exceed their liquids' measured surface tensions), and were 0.76 J/m² too high on average, most of all on nitrides, SiC and diamond, and their differences were worse than predicting none (1.04 against 0.54 J/m²). The dipole is unchecked. Where two metals' barriers were calculated to differ by 0.65 eV or more, the measured difference was typically a third of that, so a ranking of metals is the calculation's, and may not hold in real contacts. The 25 electron barriers that were calculated at 0.6 eV or less, with 1.5 eV or more for holes, were 0.5 eV too low on average. About a fifth of the library was added after this comparison: most of its magnets, ordered alloys and semimetals, every crystal of over 24 atoms, and those with Pr, Nd or a noble gas. Eleven electron barriers with those metals, seven of them Cr's, were then 0.77 eV off, or 0.43 without Cr on BN, which was 2.2 eV too low. Three more were stopped unfinished.", "properties": {"electron barrier": {"bar": "missed, with an error in a change of substrate of 0.63 eV, against a bar of 0.40 and 1.31 for predicting no change", "least_change_taken_as_resolved": "0.65 eV"}, "hole barrier": {"bar": "missed, with an error in a change of substrate of 0.80 eV, against a bar of 0.40 and 1.71 for predicting no change", "least_change_taken_as_resolved": "0.8 eV"}}, "failed": {"a barrier's change between two metals on one substrate": "an error of 0.44 eV, against a bar of 0.40 and 0.38 for predicting no change", "work of separation": "an error in a change of 1.04 J/m², against a bar of 0.45 and 0.54 for predicting no change"}}, "known_limit": "Against measurements of liquid metals on crystals with a gap, this method's works of separation did worse than predicting no change. They are those of ideal, clean faces, and can be many times the measured ones, above all on diamond, SiC and nitrides. Our DFT code often warns that a k-mesh, which is shifted off Γ, lacks the crystal's symmetry. For 107 bulk crystals with that warning, the HSE06 gaps were within 0.1 eV of VASP's. Its effect on the slabs is untested.", "warnings": ["Nothing tests how far the two crystals would react in time, or whether this interface could be grown. Other faces, endings or oxygen contents can give very different values."], "substrate": {"formula": "Sr4As2O", "space_group": "I4/mmm", "lattice_lengths_A": [4.839, 4.839, 16.302], "face": "(001)", "cells_in_the_ending": 1, "outer_planes_before_relaxing": "Sr, As at 0.6 Å, Sr₂O at 2.8 Å", "on_the_relaxed_bare_face": "each element's outermost atom lies at a depth of 0.0 Å for Sr, 0.5 Å for As and 2.6 Å for O", "hse06_gap_eV": 1.75, "r2scan_rvv10_gap_without_spin_orbit_coupling_eV": 1.52, "spin_orbit_coupling_included": true, "bare_ionisation_energy_eV": 3.72, "bare_electron_affinity_eV": 1.97}, "film": {"formula": "TiSi2", "space_group": "Cmcm", "lattice_lengths_A": [3.522, 13.501, 3.563], "face": "(010)", "cells_in_the_ending": 1, "outer_planes_before_relaxing": "Si, Ti at 0.6 Å, Si₂ at 2.6 Å", "on_the_relaxed_bare_face": "each element's outermost atom lies at a depth of 0.0 Å for Si and 0.7 Å for Ti", "note": "The lattice lengths are the unstrained crystal's, and the bare levels the strained film's.", "bare_work_function_eV": 4.27}, "fit": "2 cells of TiSi₂(010) on 1 of Sr₄As₂O(001), with [101] along [010], in 23.4 Å² and 45 atoms; the film is strained by −2.9% and −4.0% in the plane and +2.0% along its normal", "values": {"electron_barrier_eV": 0.2, "hole_barrier_eV": 1.55, "work_of_separation_J_per_m2": 1.28, "shortest_distance_across_A": 2.51, "interface_dipole_eV": 2.1}, "standard_errors": {}, "definitions": {"electron_barrier_eV": "The substrate's conduction edge less the Fermi level.", "hole_barrier_eV": "The Fermi level less the substrate's valence edge.", "work_of_separation_J_per_m2": "The energy to part the interface into two relaxed slabs, with the film still strained.", "shortest_distance_across_A": "The shortest distance between an atom of the substrate and one of the film.", "interface_dipole_eV": "How far joining raises the film's levels against the substrate's, from where a common vacuum level puts them."}, "search": ["the learned potential PET-MAD, with D3's dispersion, relaxed 30 placings of 3 pairs of endings, and has a work of separation of 1.46 J/m² for this one", "Sr₄As₂O ends, before relaxing and in one cell of its face, in Sr, As at 0.6 Å, Sr₂O at 2.8 Å", "TiSi₂ ends, before relaxing and in one cell of its face, in Si, Ti at 0.6 Å, Si₂ at 2.6 Å"], "other_endings": ["in the same DFT with TiSi₂ ending in Ti, Si at 0.6 Å, Si at 2.2 Å, Ti at 2.8 Å, which ranks 0.31 J/m² behind: electron barrier 0.34 eV, hole barrier 1.41 eV, dipole +2.22 eV and work of separation 1.01 J/m², with a bare work function of 4.53 eV for TiSi₂ and Ti–As nearest across (its joined cell's furthest atom, of Ti, moved 0.32 Å; less sure, for a rearranged bare slab)", "in the same DFT with TiSi₂ ending in Si₂, Ti at 2.0 Å, Si at 2.6 Å, which ranks 0.34 J/m² behind: electron barrier 0.50 eV, hole barrier 1.25 eV, dipole +2.82 eV and work of separation 1.16 J/m², with a bare work function of 5.29 eV for TiSi₂ and Si–As nearest across (its joined cell's furthest atom, of Si, moved 1.01 Å)"], "bonding": "shortest distance across 2.51 Å (Si–As, the film's atom first); contacts within 1.17 times their covalent radii and 0.7 Å of both atoms' shortest: Si–As 4.3 per nm² at 2.51 Å, Si–Sr 4.3 per nm² at 2.92 Å", "structure": {"cell_A": [[4.839, 0.0, 0.0], [0.0, 4.839, 0.0], [0.0, 0.0, 50.4]], "symbols": "Sr As Sr Sr O As Sr Sr As Sr Sr O As Sr Sr As Sr Sr O As Sr Si Ti Si Si Ti Si Si Ti Si Si Ti Si Si Ti Si Si Ti Si Si Ti Si Si Ti Si", "substrate_atoms": 21, "positions_from_the_learned_potential_A": [[0.0, 0.01, 6.96], [2.42, 2.41, 7.5], [2.42, 4.84, 9.69], [4.84, 2.42, 9.7], [4.84, 4.84, 9.57], [2.42, 2.42, 11.95], [4.84, 4.84, 12.56], [2.42, 2.42, 15.07], [0.0, 0.0, 15.68], [0.0, 2.42, 17.89], [2.42, 0.0, 17.89], [2.42, 2.42, 17.89], [0.0, 0.0, 20.1], [2.42, 2.42, 20.71], [0.0, 0.0, 23.22], [2.42, 2.42, 23.83], [2.42, 0.0, 25.99], [4.83, 2.42, 25.99], [0.0, 4.84, 25.94], [2.42, 2.42, 28.14], [0.0, 4.84, 28.89], [3.61, 1.22, 43.44], [1.19, 1.22, 42.76], [4.82, 2.44, 40.79], [4.82, 0.01, 40.79], [3.61, 1.22, 38.77], [1.19, 1.22, 38.17], [2.4, 0.01, 36.56], [4.82, 0.01, 35.91], [3.6, 1.24, 33.93], [1.2, 1.23, 33.93], [4.82, 2.43, 31.93], [4.82, 0.01, 31.83], [1.19, 3.64, 43.44], [3.61, 3.64, 42.76], [2.4, 0.02, 40.79], [2.4, 2.43, 40.79], [1.19, 3.64, 38.77], [3.61, 3.64, 38.17], [4.82, 2.43, 36.56], [2.4, 2.43, 35.96], [1.21, 3.63, 33.93], [3.6, 3.63, 33.93], [2.4, 0.01, 31.94], [2.41, 2.43, 30.61]], "relaxed_positions_A": [[0.0, 0.01, 6.96], [2.42, 2.41, 7.5], [2.42, 4.84, 9.69], [4.84, 2.42, 9.7], [4.84, 4.84, 9.57], [2.42, 2.42, 11.95], [4.84, 4.84, 12.56], [2.42, 2.42, 15.07], [0.0, 0.0, 15.68], [0.0, 2.42, 17.89], [2.42, 0.0, 17.89], [2.42, 2.42, 17.89], [0.0, 0.0, 20.1], [2.42, 2.42, 20.71], [0.0, 0.0, 23.22], [2.42, 2.42, 23.83], [2.42, 0.0, 25.99], [4.84, 2.42, 25.99], [-0.0, 4.84, 25.87], [2.42, 2.42, 28.19], [-0.0, 4.84, 28.89], [3.61, 1.22, 43.48], [1.19, 1.22, 42.81], [4.83, 2.43, 40.84], [4.83, 0.01, 40.84], [3.62, 1.22, 38.82], [1.2, 1.22, 38.22], [2.41, 0.01, 36.61], [4.83, 0.01, 35.95], [3.61, 1.22, 33.94], [1.2, 1.23, 33.94], [4.83, 2.43, 31.95], [4.83, 0.01, 31.81], [1.19, 3.64, 43.48], [3.61, 3.64, 42.81], [2.41, 0.01, 40.84], [2.41, 2.43, 40.84], [1.2, 3.64, 38.82], [3.62, 3.64, 38.22], [4.83, 2.43, 36.61], [2.41, 2.43, 35.98], [1.2, 3.64, 33.94], [3.61, 3.63, 33.94], [2.41, 0.01, 31.95], [2.41, 2.43, 30.69]], "largest_force_eV_per_A": 0.014}, "run_times": ["structure search with the learned potential PET-MAD and D3 (45 atoms): 113 s on 16 vCPUs (AMD EPYC).", "r²SCAN+rVV10 potentials and edges of a bulk crystal in our DFT code (7 atoms): 9 s on 16 vCPUs (Intel Xeon).", "HSE06 band edges of a bulk crystal in our DFT code (7 atoms): 8 s on 16 vCPUs (AMD EPYC).", "r²SCAN+rVV10 relaxation of a slab in our DFT code, 7 runs (21 to 45 atoms): 20 to 108 s each on 16 vCPUs (AMD EPYC, Intel Xeon).", "r²SCAN+rVV10 single point of a slab in our DFT code, 7 runs (21 to 45 atoms): 13 to 106 s each on 16 vCPUs (AMD EPYC)."]}